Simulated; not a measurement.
{"formula": "La2Rh3Ir3B4", "space_group": "P2/m", "property": "plasma frequency and Fermi velocity", "method": {"name": "r²SCAN", "program": "The DFT code and BoltzTraP2 26.3.1", "known_error": "In our tests on 28 metals, its plasma frequencies missed the measured ones by 13% in the median and were mostly too high, most of all in the magnets Fe and FeSn, at 1.7 and 2.6 times the measured."}, "notes": ["BoltzTraP2 interpolated the bands from 893 irreducible k-points. The sums over the Fermi surface are at 300 K, without spin–orbit coupling. The plasma frequency is Drude's, unscreened. All electrons are taken to have one mean free path λ, which isn't calculated. Correlations that make electrons heavier are left out."], "structure": {"cell": {"a": 5.532, "b": 3.122, "c": 9.565, "beta": 90.06}, "sites": [["La", "2m", 0.2485, 0, 0.7507], ["Rh", "1b", 0, 0.5, 0], ["Rh", "1e", 0.5, 0.5, 0], ["Rh", "1f", 0, 0.5, 0.5], ["Ir", "1h", 0.5, 0.5, 0.5], ["Ir", "2n", 0.2505, 0.5, 0.2494], ["B", "2m", 0.2501, 0, 0.0845], ["B", "2m", 0.2506, 0, 0.4167]], "relaxed_in": "r²SCAN", "starting_structure": "a guess, made by putting other elements into another crystal's structure, and relaxing or resizing it with learned potentials"}, "values": {"plasma_frequency_eV": 4.36, "rms_fermi_velocity_1e5_m_per_s": 5.04, "resistivity_times_mean_free_path_1e-16_ohm_m2": 13.7, "lowest_plasma_frequency_eV": 3.1, "highest_plasma_frequency_eV": 6.12, "resistivity_times_mean_free_path_along_best_axis_1e-16_ohm_m2": 7.16, "resistivity_times_mean_free_path_along_worst_axis_1e-16_ohm_m2": 26.1}, "ground_state": {"method": "r²SCAN", "program": "dft", "energy_above_hull_meV_per_atom": 47, "magnetic_order": "none"}, "notes_on_the_results": {"notes": ["The plasma frequency is 6.12 eV along b, 3.17 at 13° from the normal to the bc plane and 3.10 at 13° from c, with a root mean square of 4.36. On their own k-mesh, these sums have 0.39 states per eV and atom at the Fermi level.", "The resistivity times λ is 7.16 × 10⁻¹⁶ Ω m² along b, 24.4 at 12° from [101] and 26.1 at 18° from [10−1], with a harmonic mean of 13.7."]}, "run_times": {"this_property": ["r²SCAN single point with band energies, 5 runs (12 atoms, 270 k-points): from 10 s (bands at 131 k-points) to 30 s (bands at 893 k-points) on 16 vCPUs (AMD EPYC), summing to 97 s.", "BoltzTraP2, band interpolation and Boltzmann transport, 3 runs (12 atoms, 8 bands): from 6 s (131 irreducible k-points) to 9 s (893 irreducible k-points) on 4 vCPUs (AMD EPYC), summing to 22 s.", "Together these used 27 vCPU-minutes."]}}